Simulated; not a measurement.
{"material": "F-43m TiCoSb(110) on Fm-3m KCl(100)", "family": "junctions of semiconductors and insulators", "design": {"substrate": "KCl", "film": "TiCoSb", "fit": 1}, "method": "One abrupt interface between two stoichiometric slabs in vacuum, at 0 K, with the film strained to the substrate. Indices are on the axes of each space group's standard setting. Each crystal was relaxed beforehand in r²SCAN+rVV10 in VASP. The learned potential PET-MAD ranked its faces and endings, and with D3 chose the arrangement, and but for magnetic metals and some other magnets set the film's thinning and inner displacements and each slab's far face, which DFT holds as they are. r²SCAN+rVV10 in our DFT code (PAW, 480 eV, dipole correction) relaxed up to 6 Å on each side of the interface, and the same atoms of each slab alone, for up to three pairs of endings. The values are those of the pair with the highest work of separation less the cost of its two cuts, which is the potential's less what the bare slabs gain in DFT. Band edges are those of the unstrained bulk crystals in HSE06, plus any spin–orbit shift from r²SCAN in VASP, lined up by the atoms' potentials in each slab's middle, and followed to the interface along any field there.", "check_against_measurements": {"summary": "The valence offsets were compared with published measurements on 103 pairs, whatever face was measured, and the conduction offsets on 40, many of them derived from measured gaps. They were 0.91 and 0.93 eV off (root mean square). Half of the valence offsets were within 0.38 eV, but 19 missed by over 1 eV, and the worst by 3.9 eV. Sorted afterwards, those with a face that is said to be made neutral by a partly filled plane, or with a warning of a field, did no better than predicting no change, and those with a gap of over 6 eV were about 1.2 eV off. The work and the dipole are unchecked. About a fifth of the library was added after this comparison: most of its magnets, ordered alloys and semimetals, every crystal of over 24 atoms, and those with Pr, Nd or a noble gas.", "properties": {"valence offset": {"bar": "missed, with a mean error in a change of 0.92 eV, against a bar of 0.35 and 1.76 for predicting no change", "least_change_taken_as_resolved": "0.95 eV"}, "conduction offset": {"bar": "missed, with a mean error in a change of 0.70 eV, against a bar of 0.35 and 1.42 for predicting no change", "least_change_taken_as_resolved": "0.95 eV"}}}, "known_limit": "Our DFT code often warns that a k-mesh, which is shifted off Γ, lacks the crystal's symmetry. For 107 bulk crystals with that warning, the HSE06 gaps were within 0.1 eV of VASP's. Its effect on the slabs is untested.", "warnings": ["Nothing tests how far the two crystals would react in time, or whether this interface could be grown. Other faces, endings or oxygen contents can give very different values."], "caution": "Some of these results are doubtful; see the notes after them.", "substrate": {"formula": "KCl", "space_group": "Fm-3m", "lattice_lengths_A": [6.24, 6.24, 6.24], "face": "(100)", "cells_in_the_ending": 1, "outer_planes_before_relaxing": "KCl, KCl at 3.1 Å", "on_the_relaxed_bare_face": "each element's outermost atom lies at a depth of 0.0 Å for Cl and 0.0 Å for K", "hse06_gap_eV": 6.59, "r2scan_rvv10_gap_without_spin_orbit_coupling_eV": 5.81, "spin_orbit_coupling_included": false, "bare_ionisation_energy_eV": 7.1, "bare_electron_affinity_eV": 0.5}, "film": {"formula": "TiCoSb", "space_group": "F-43m", "lattice_lengths_A": [5.84, 5.84, 5.84], "face": "(110)", "cells_in_the_ending": 1, "outer_planes_before_relaxing": "TiCoSb, TiCoSb at 2.1 Å", "on_the_relaxed_bare_face": "each element's outermost atom lies at a depth of 0.0 Å for Sb, 0.3 Å for Ti and 0.4 Å for Co", "note": "The lattice lengths are the unstrained crystal's, and the bare levels the strained film's.", "hse06_gap_eV": 1.4, "r2scan_rvv10_gap_without_spin_orbit_coupling_eV": 1.21, "spin_orbit_coupling_included": true, "bare_ionisation_energy_eV": 4.75, "bare_electron_affinity_eV": 3.35}, "fit": "5 cells of TiCoSb(110) on 6 of KCl(100), with [1-11] along [01-3], in 116.8 Å² and 237 atoms; the film is strained by +1.4% and −4.4% in the plane and +1.7% along its normal", "values": {"valence_offset_eV": 4.88, "conduction_offset_eV": -0.31, "work_of_separation_J_per_m2": 0.44, "shortest_distance_across_A": 2.31, "interface_dipole_eV": 2.53, "alignment": "straddling (type I), with the lower conduction edge in TiCoSb and the higher valence edge in TiCoSb"}, "standard_errors": {}, "definitions": {"valence_offset_eV": "The film's valence edge less the substrate's.", "conduction_offset_eV": "The film's conduction edge less the substrate's.", "work_of_separation_J_per_m2": "The energy to part the interface into two relaxed slabs, with the film still strained.", "shortest_distance_across_A": "The shortest distance between an atom of the substrate and one of the film.", "interface_dipole_eV": "How far joining raises the film's levels against the substrate's, from where a common vacuum level puts them."}, "search": ["the learned potential PET-MAD, with D3's dispersion, relaxed 32 placings, and has a work of separation of 0.55 J/m² for this one", "KCl ends, before relaxing and in one cell of its face, in KCl, KCl at 3.1 Å", "TiCoSb ends, before relaxing and in one cell of its face, in TiCoSb, TiCoSb at 2.1 Å"], "other_endings": [], "bonding": "shortest distance across 2.31 Å (Co–Cl, the film's atom first); contacts within 1.17 times their covalent radii and 0.7 Å of both atoms' shortest: Co–Cl 1.7 per nm² at 2.31–2.44 Å, Ti–Cl 4.3 per nm² at 2.66–2.82 Å, Sb–K 5.1 per nm² at 3.34–3.93 Å, Co–K 1.7 per nm² at 3.42–3.73 Å, Ti–K 0.9 per nm² at 3.84 Å", "structure": {"cell_A": [[4.413, 8.825, 0.0], [-8.825, 8.825, 0.0], [0.0, 0.0, 53.76]], "symbols": "K Cl K Cl K Cl K Cl K Cl K Cl K Cl K Cl K Cl K Cl K Cl K Cl K Cl K Cl K Cl K Cl K Cl K Cl K Cl K Cl K Cl K Cl K Cl K Cl K Cl K Cl K Cl K Cl K Cl K Cl K Cl K Cl K Cl K Cl K Cl K Cl Ti Co Sb Ti Co Sb Ti Co Sb Ti Co Sb Ti Co Sb Ti Co Sb Ti Co Sb Ti Co Sb Ti Co Sb Ti Co Sb Ti Co Sb Ti Co Sb Ti Co Sb Ti Co Sb Ti Co Sb Ti Co Sb Ti Co Sb Ti Co Sb Ti Co Sb Ti Co Sb Ti Co Sb Ti Co Sb Ti Co Sb Ti Co Sb Ti Co Sb Ti Co Sb Ti Co Sb Ti Co Sb Ti Co Sb Ti Co Sb Ti Co Sb Ti Co Sb Ti Co Sb Ti Co Sb Ti Co Sb Ti Co Sb Ti Co Sb Ti Co Sb Ti Co Sb Ti Co Sb Ti Co Sb Ti Co Sb Ti Co Sb Ti Co Sb Ti Co Sb Ti Co Sb Ti Co Sb Ti Co Sb Ti Co Sb Ti Co Sb Ti Co Sb Ti Co Sb Ti Co Sb Ti Co Sb Ti Co Sb", "substrate_atoms": 72, "positions_from_the_learned_potential_A": [[-2.21, 6.62, 6.8], [-0.0, 13.24, 6.78], [-4.41, 4.42, 9.89], [-2.2, 6.62, 9.9], [-2.21, 6.62, 13.02], [-4.41, 4.41, 13.02], [-4.41, 4.41, 16.14], [-2.21, 6.62, 16.14], [-2.19, 6.57, 19.19], [-0.1, 13.28, 19.41], [-4.31, 4.49, 22.74], [-2.05, 6.56, 22.15], [-2.21, 11.03, 6.8], [-4.42, 8.83, 6.78], [-4.41, 8.83, 9.89], [-2.2, 11.03, 9.9], [-2.21, 11.03, 13.02], [-4.41, 8.83, 13.02], [-4.41, 8.83, 16.14], [-2.21, 11.03, 16.14], [-2.17, 11.02, 19.26], [-4.37, 8.81, 19.35], [-4.12, 8.81, 22.54], [-1.95, 10.96, 23.16], [-6.62, 6.62, 6.8], [-4.42, 13.24, 6.78], [-4.41, 13.24, 9.89], [-6.62, 6.62, 9.9], [-2.21, 15.44, 13.02], [-4.41, 13.24, 13.02], [-4.41, 13.24, 16.14], [-2.21, 15.44, 16.14], [-6.61, 6.67, 19.14], [-4.35, 13.29, 19.55], [-4.48, 12.79, 22.86], [-6.79, 8.21, 24.21], [-6.62, 11.03, 6.8], [4.41, 8.83, 6.78], [-8.82, 8.83, 9.89], [-6.62, 11.03, 9.9], [-6.62, 11.03, 13.02], [-0.0, 0.0, 13.02], [0.0, 0.0, 16.14], [-6.62, 11.03, 16.14], [-6.59, 11.03, 19.15], [4.37, 8.76, 19.35], [-0.18, 0.35, 22.44], [-6.59, 10.9, 22.05], [2.21, 6.62, 6.8], [-0.0, 4.41, 6.78], [0.01, 4.42, 9.89], [2.21, 6.62, 9.9], [2.21, 6.62, 13.02], [-0.0, 4.41, 13.02], [-0.0, 4.41, 16.14], [2.21, 6.62, 16.14], [2.21, 6.57, 19.15], [0.06, 4.41, 19.31], [-0.09, 4.17, 22.55], [2.79, 6.46, 24.08], [-2.21, 2.21, 6.8], [-0.0, 8.83, 6.78], [0.01, 8.83, 9.89], [-2.2, 2.21, 9.9], [2.21, 11.03, 13.02], [-0.0, 8.83, 13.02], [-0.0, 8.83, 16.14], [2.21, 11.03, 16.14], [-2.23, 2.27, 19.18], [0.03, 8.8, 19.32], [0.06, 8.76, 22.48], [2.0, 11.09, 22.14], [-2.49, 3.9, 46.69], [-6.26, 7.02, 46.61], [-3.79, 6.49, 46.98], [-5.62, 5.74, 44.78], [-3.19, 5.29, 44.71], [0.13, 11.89, 44.66], [-2.53, 3.98, 42.6], [-6.29, 7.08, 42.58], [-3.84, 6.6, 42.64], [-5.62, 5.75, 40.53], [-3.21, 5.33, 40.53], [0.13, 11.9, 40.53], [-2.53, 3.98, 38.43], [-6.29, 7.1, 38.43], [-3.84, 6.6, 38.43], [-5.62, 5.75, 36.33], [-3.21, 5.33, 36.33], [0.13, 11.9, 36.33], [-2.53, 3.98, 34.23], [-6.29, 7.1, 34.23], [-3.84, 6.6, 34.23], [-5.62, 5.75, 32.13], [-3.21, 5.33, 32.13], [0.13, 11.9, 32.13], [-2.54, 3.97, 30.05], [-6.29, 7.08, 30.09], [-3.84, 6.6, 30.04], [-5.6, 5.74, 27.93], [-3.18, 5.28, 27.98], [0.08, 11.89, 27.96], [-2.46, 3.9, 26.02], [-6.26, 7.03, 26.08], [-3.76, 6.48, 25.74], [-5.14, 9.2, 46.69], [-0.09, 3.49, 46.61], [-6.44, 11.78, 46.98], [0.56, 2.21, 44.78], [-5.83, 10.58, 44.71], [-6.93, 8.36, 44.66], [-5.18, 9.27, 42.6], [-0.11, 3.55, 42.58], [-6.49, 11.89, 42.64], [0.56, 2.22, 40.53], [-5.85, 10.63, 40.53], [-6.93, 8.37, 40.53], [-5.18, 9.28, 38.43], [-0.12, 3.57, 38.43], [-6.49, 11.9, 38.43], [0.56, 2.22, 36.33], [-5.85, 10.63, 36.33], [-6.93, 8.37, 36.33], [-5.18, 9.28, 34.23], [-0.12, 3.57, 34.23], [-6.49, 11.9, 34.23], [0.56, 2.22, 32.13], [-5.85, 10.63, 32.13], [-6.93, 8.37, 32.13], [-5.17, 9.28, 30.06], [-0.11, 3.55, 30.08], [-6.49, 11.89, 30.03], [0.56, 2.21, 27.91], [-5.84, 10.58, 27.96], [-6.94, 8.36, 28.04], [-5.17, 9.2, 26.01], [-0.09, 3.56, 26.02], [-6.46, 11.8, 25.73], [1.04, 5.67, 46.69], [-2.73, 8.79, 46.61], [-0.26, 8.25, 46.98], [-2.08, 7.5, 44.78], [0.34, 7.05, 44.71], [-0.75, 4.83, 44.66], [1.0, 5.74, 42.6], [-2.76, 8.85, 42.58], [-0.31, 8.36, 42.64], [-2.09, 7.51, 40.53], [0.32, 7.1, 40.53], [-0.75, 4.84, 40.53], [1.0, 5.75, 38.43], [-2.76, 8.86, 38.43], [-0.31, 8.37, 38.43], [-2.09, 7.51, 36.33], [0.32, 7.1, 36.33], [-0.75, 4.84, 36.33], [1.0, 5.75, 34.23], [-2.76, 8.86, 34.23], [-0.31, 8.37, 34.23], [-2.09, 7.51, 32.13], [0.32, 7.1, 32.13], [-0.75, 4.84, 32.13], [1.0, 5.75, 30.07], [-2.76, 8.85, 30.07], [-0.31, 8.37, 30.03], [-2.09, 7.5, 27.93], [0.35, 7.06, 27.97], [-0.74, 4.84, 28.01], [1.05, 5.68, 25.96], [-2.77, 8.82, 26.03], [-0.3, 8.23, 25.76], [-1.61, 10.96, 46.69], [-5.38, 14.08, 46.61], [-2.91, 13.55, 46.98], [-4.73, 12.8, 44.78], [-2.3, 12.35, 44.71], [-3.4, 10.13, 44.66], [-1.65, 11.04, 42.6], [-5.41, 14.14, 42.58], [-2.96, 13.66, 42.64], [-4.74, 12.81, 40.53], [-2.32, 12.39, 40.53], [-3.4, 10.13, 40.53], [-1.65, 11.04, 38.43], [-5.41, 14.16, 38.43], [-2.96, 13.66, 38.43], [-4.74, 12.81, 36.33], [-2.32, 12.39, 36.33], [-3.4, 10.13, 36.33], [-1.65, 11.04, 34.23], [-5.41, 14.16, 34.23], [-2.96, 13.66, 34.23], [-4.74, 12.81, 32.13], [-2.32, 12.39, 32.13], [-3.4, 10.13, 32.13], [-1.65, 11.04, 30.06], [-5.41, 14.15, 30.08], [-2.96, 13.66, 30.03], [-4.75, 12.81, 27.9], [-2.33, 12.37, 27.97], [-3.39, 10.16, 27.99], [-1.64, 10.87, 25.73], [-5.37, 14.14, 26.01], [-2.88, 13.56, 25.79], [-4.26, 16.26, 46.69], [0.8, 10.55, 46.61], [-1.14, 1.19, 46.98], [1.45, 9.27, 44.78], [3.87, 8.82, 44.71], [2.78, 6.6, 44.66], [-4.29, 16.33, 42.6], [0.77, 10.61, 42.58], [-1.19, 1.3, 42.64], [1.44, 9.28, 40.53], [3.85, 8.86, 40.53], [2.78, 6.6, 40.53], [-4.3, 16.34, 38.43], [0.77, 10.63, 38.43], [-1.2, 1.31, 38.43], [1.44, 9.28, 36.33], [3.85, 8.86, 36.33], [2.78, 6.6, 36.33], [-4.3, 16.34, 34.23], [0.77, 10.63, 34.23], [-1.2, 1.31, 34.23], [1.44, 9.28, 32.13], [3.85, 8.86, 32.13], [2.78, 6.6, 32.13], [-4.3, 16.33, 30.07], [0.76, 10.62, 30.06], [-1.2, 1.3, 30.02], [1.44, 9.28, 27.89], [3.87, 8.83, 27.93], [2.78, 6.61, 28.01], [-4.26, 16.29, 25.93], [0.75, 10.55, 26.01], [-1.17, 1.25, 25.72]], "relaxed_positions_A": [[-2.21, 6.62, 6.8], [-0.0, 13.24, 6.78], [-4.41, 4.42, 9.89], [-2.2, 6.62, 9.9], [-2.21, 6.62, 13.02], [-4.41, 4.41, 13.02], [-4.41, 4.41, 16.14], [-2.21, 6.62, 16.14], [-2.19, 6.56, 19.19], [-0.11, 13.28, 19.33], [-4.41, 4.5, 22.79], [-2.07, 6.54, 22.11], [-2.21, 11.03, 6.8], [-4.42, 8.83, 6.78], [-4.41, 8.83, 9.89], [-2.2, 11.03, 9.9], [-2.21, 11.03, 13.02], [-4.41, 8.83, 13.02], [-4.41, 8.83, 16.14], [-2.21, 11.03, 16.14], [-2.16, 11.0, 19.38], [-4.37, 8.81, 19.3], [-4.17, 8.74, 22.56], [-1.97, 10.83, 23.13], [-6.62, 6.62, 6.8], [-4.42, 13.24, 6.78], [-4.41, 13.24, 9.89], [-6.62, 6.62, 9.9], [-2.21, 15.44, 13.02], [-4.41, 13.24, 13.02], [-4.41, 13.24, 16.14], [-2.21, 15.44, 16.14], [-6.62, 6.68, 19.21], [-4.33, 13.27, 19.46], [-4.49, 12.78, 22.9], [-6.8, 8.14, 24.13], [-6.62, 11.03, 6.8], [4.41, 8.83, 6.78], [-8.82, 8.83, 9.89], [-6.62, 11.03, 9.9], [-6.62, 11.03, 13.02], [0.0, 0.0, 13.02], [0.0, 0.0, 16.14], [-6.62, 11.03, 16.14], [-6.59, 11.03, 19.14], [4.36, 8.77, 19.3], [-0.2, 0.35, 22.46], [-6.61, 10.93, 22.0], [2.21, 6.62, 6.8], [-0.0, 4.41, 6.78], [0.01, 4.42, 9.89], [2.21, 6.62, 9.9], [2.21, 6.62, 13.02], [0.0, 4.41, 13.02], [0.0, 4.41, 16.14], [2.21, 6.62, 16.14], [2.21, 6.56, 19.21], [0.06, 4.4, 19.25], [-0.09, 4.18, 22.64], [2.77, 6.46, 23.99], [-2.21, 2.21, 6.8], [-0.0, 8.83, 6.78], [0.01, 8.83, 9.89], [-2.2, 2.21, 9.9], [2.21, 11.03, 13.02], [0.0, 8.83, 13.02], [0.0, 8.83, 16.14], [2.21, 11.03, 16.14], [-2.23, 2.28, 19.2], [0.05, 8.79, 19.27], [0.12, 8.69, 22.48], [1.96, 11.12, 22.14], [-2.49, 3.9, 46.72], [-6.26, 7.02, 46.64], [-3.79, 6.49, 47.01], [-5.61, 5.74, 44.8], [-3.18, 5.29, 44.74], [0.13, 11.89, 44.69], [-2.52, 3.98, 42.62], [-6.29, 7.09, 42.61], [-3.84, 6.6, 42.67], [-5.62, 5.75, 40.56], [-3.2, 5.33, 40.56], [0.13, 11.9, 40.56], [-2.53, 3.98, 38.46], [-6.29, 7.1, 38.46], [-3.84, 6.61, 38.46], [-5.62, 5.75, 36.36], [-3.2, 5.33, 36.36], [0.13, 11.9, 36.36], [-2.53, 3.98, 34.26], [-6.29, 7.1, 34.26], [-3.84, 6.61, 34.26], [-5.62, 5.75, 32.16], [-3.2, 5.33, 32.16], [0.13, 11.9, 32.16], [-2.53, 3.97, 30.06], [-6.29, 7.08, 30.1], [-3.83, 6.6, 30.05], [-5.62, 5.76, 27.95], [-3.16, 5.28, 27.96], [0.08, 11.91, 27.99], [-2.46, 3.91, 26.04], [-6.27, 7.04, 26.09], [-3.78, 6.46, 25.73], [-5.13, 9.2, 46.72], [-0.08, 3.49, 46.64], [-6.44, 11.79, 47.01], [0.57, 2.21, 44.8], [-5.83, 10.58, 44.74], [-6.93, 8.36, 44.69], [-5.17, 9.27, 42.62], [-0.11, 3.56, 42.61], [-6.48, 11.89, 42.67], [0.56, 2.22, 40.56], [-5.85, 10.63, 40.56], [-6.93, 8.37, 40.56], [-5.18, 9.28, 38.46], [-0.11, 3.57, 38.46], [-6.49, 11.9, 38.46], [0.56, 2.22, 36.36], [-5.85, 10.63, 36.36], [-6.93, 8.37, 36.36], [-5.18, 9.28, 34.26], [-0.11, 3.57, 34.26], [-6.49, 11.9, 34.26], [0.56, 2.22, 32.16], [-5.85, 10.63, 32.16], [-6.93, 8.37, 32.16], [-5.17, 9.27, 30.08], [-0.11, 3.56, 30.08], [-6.48, 11.89, 30.04], [0.56, 2.23, 27.92], [-5.85, 10.57, 27.95], [-6.95, 8.36, 28.05], [-5.21, 9.18, 26.0], [-0.07, 3.58, 26.02], [-6.43, 11.82, 25.74], [1.04, 5.67, 46.72], [-2.73, 8.79, 46.64], [-0.26, 8.26, 47.01], [-2.08, 7.5, 44.8], [0.35, 7.05, 44.74], [-0.75, 4.83, 44.69], [1.01, 5.74, 42.62], [-2.76, 8.85, 42.61], [-0.31, 8.36, 42.67], [-2.09, 7.51, 40.56], [0.33, 7.1, 40.56], [-0.75, 4.84, 40.56], [1.0, 5.75, 38.46], [-2.76, 8.86, 38.46], [-0.31, 8.37, 38.46], [-2.09, 7.51, 36.36], [0.33, 7.1, 36.36], [-0.75, 4.84, 36.36], [1.0, 5.75, 34.26], [-2.76, 8.86, 34.26], [-0.31, 8.37, 34.26], [-2.09, 7.51, 32.16], [0.33, 7.1, 32.16], [-0.75, 4.84, 32.16], [1.01, 5.75, 30.08], [-2.76, 8.86, 30.06], [-0.31, 8.37, 30.04], [-2.12, 7.54, 27.91], [0.36, 7.08, 27.95], [-0.73, 4.88, 28.02], [1.09, 5.7, 25.94], [-2.78, 8.81, 26.01], [-0.29, 8.25, 25.76], [-1.6, 10.96, 46.72], [-5.38, 14.08, 46.64], [-2.91, 13.55, 47.01], [-4.73, 12.8, 44.8], [-2.3, 12.35, 44.74], [-3.4, 10.13, 44.69], [-1.64, 11.04, 42.62], [-5.4, 14.15, 42.61], [-2.95, 13.66, 42.67], [-4.74, 12.81, 40.56], [-2.32, 12.39, 40.56], [-3.4, 10.14, 40.56], [-1.65, 11.04, 38.46], [-5.41, 14.16, 38.46], [-2.96, 13.67, 38.46], [-4.74, 12.81, 36.36], [-2.32, 12.39, 36.36], [-3.4, 10.14, 36.36], [-1.65, 11.04, 34.26], [-5.41, 14.16, 34.26], [-2.96, 13.67, 34.26], [-4.74, 12.81, 32.16], [-2.32, 12.39, 32.16], [-3.4, 10.14, 32.16], [-1.65, 11.04, 30.07], [-5.41, 14.16, 30.08], [-2.96, 13.65, 30.05], [-4.74, 12.84, 27.91], [-2.32, 12.36, 27.96], [-3.41, 10.17, 27.99], [-1.64, 10.91, 25.8], [-5.36, 14.15, 26.03], [-2.86, 13.55, 25.76], [-4.25, 16.26, 46.72], [0.8, 10.55, 46.64], [-1.14, 1.2, 47.01], [1.45, 9.27, 44.8], [3.88, 8.82, 44.74], [2.78, 6.6, 44.69], [-4.29, 16.33, 42.62], [0.77, 10.62, 42.61], [-1.19, 1.3, 42.67], [1.44, 9.28, 40.56], [3.86, 8.86, 40.56], [2.78, 6.61, 40.56], [-4.29, 16.34, 38.46], [0.77, 10.63, 38.46], [-1.19, 1.31, 38.46], [1.44, 9.28, 36.36], [3.86, 8.86, 36.36], [2.78, 6.61, 36.36], [-4.29, 16.34, 34.26], [0.77, 10.63, 34.26], [-1.19, 1.31, 34.26], [1.44, 9.28, 32.16], [3.86, 8.86, 32.16], [2.78, 6.61, 32.16], [-4.3, 16.33, 30.1], [0.77, 10.62, 30.06], [-1.19, 1.3, 30.04], [1.43, 9.31, 27.91], [3.88, 8.84, 27.94], [2.79, 6.63, 28.02], [-4.23, 16.26, 25.92], [0.76, 10.58, 26.01], [-1.15, 1.26, 25.76]], "largest_force_eV_per_A": 0.029}, "notes_on_the_results": {"warnings": ["Alone, the slab of TiCoSb has states deep in its gap, as a face that isn't fully reconstructed does. Its bare levels, the dipole and the work may therefore be far from a real surface's, and so may the line-up where the crystals hardly bond.", "The joined cell has rearranged, moving an atom of Cl in KCl by 2.3 Å, and another search could end elsewhere.", "The crystals have begun to react or mix, and the values include that. These atoms have lost at least half of their shortest bonds to their own crystal, and are bonded to the other: 1 Cl of KCl (from K to Co)."]}, "run_times": ["structure search with the learned potential PET-MAD and D3 (237 atoms): 379 s on 16 vCPUs (AMD EPYC).", "r²SCAN+rVV10 potentials and edges of a bulk crystal in our DFT code, 2 runs (2 to 3 atoms): 8 to 10 s each on 16 vCPUs (AMD EPYC, Intel Xeon).", "HSE06 band edges of a bulk crystal in our DFT code, 2 runs (2 to 3 atoms): 7 to 9 s each on 16 vCPUs (AMD EPYC).", "r²SCAN+rVV10 relaxation of a slab in our DFT code, 3 runs (72 to 237 atoms): 29 to 1,249 s each on 16 vCPUs (AMD EPYC).", "r²SCAN+rVV10 single point of a slab in our DFT code, 3 runs (72 to 237 atoms): 21 to 409 s each on 16 vCPUs (AMD EPYC)."]}